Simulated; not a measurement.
{"material": "P-3m1 Ta₂C(01-11) on I-42d CuInSe₂(103)", "family": "metals on semiconductors and insulators", "design": {"substrate": "CuInSe2", "film": "Ta2C", "fit": 1}, "method": "One abrupt interface between two stoichiometric slabs in vacuum, at 0 K, with the film strained to the substrate. Indices are on the axes of each space group's standard setting. Each crystal was relaxed beforehand in r²SCAN+rVV10 in VASP. The learned potential PET-MAD ranked its faces and endings, and with D3 chose the arrangement, and but for magnetic metals and some other magnets set the film's thinning and inner displacements and each slab's far face, which DFT holds as they are. r²SCAN+rVV10 in our DFT code (PAW, 480 eV, dipole correction) relaxed up to 6 Å on each side of the interface, and the same atoms of each slab alone, for up to three pairs of endings. The values are those of the pair with the highest work of separation less the cost of its two cuts, which is the potential's less what the bare slabs gain in DFT. Band edges are those of the unstrained bulk crystals in HSE06, plus any spin–orbit shift from r²SCAN in VASP, lined up by the atoms' potentials in each slab's middle, and followed to the interface along any field there.", "check_against_measurements": {"summary": "The barriers were compared with published measurements on 249 pairs, whatever face was measured and with a pair's two barriers related by its measured gap, and were 0.45 eV off for electrons and 0.53 for holes (root mean square), with the largest misses on wide gaps. Their differences between two substrates under one metal beat predicting none, though for electrons only narrowly without the gaps of over 5 eV, but those between two metals on one substrate didn't: they were 0.44 eV off against 0.38, though 70% of those measured at 0.2 eV or more had the right sign. The works were compared with those of 62 pairs, mostly from liquid drops on ceramics or glass and then raised by 28% (the median by which the solid metals' calculated surface energies exceed their liquids' measured surface tensions), and were 0.76 J/m² too high on average, most of all on nitrides, SiC and diamond, and their differences were worse than predicting none (1.04 against 0.54 J/m²). The dipole is unchecked. Where two metals' barriers were calculated to differ by 0.65 eV or more, the measured difference was typically a third of that, so a ranking of metals is the calculation's, and may not hold in real contacts. The 25 electron barriers that were calculated at 0.6 eV or less, with 1.5 eV or more for holes, were 0.5 eV too low on average. About a fifth of the library was added after this comparison: most of its magnets, ordered alloys and semimetals, every crystal of over 24 atoms, and those with Pr, Nd or a noble gas. Eleven electron barriers with those metals, seven of them Cr's, were then 0.77 eV off, or 0.43 without Cr on BN, which was 2.2 eV too low. Three more were stopped unfinished.", "properties": {"electron barrier": {"bar": "missed, with an error in a change of substrate of 0.63 eV, against a bar of 0.40 and 1.31 for predicting no change", "least_change_taken_as_resolved": "0.65 eV"}, "hole barrier": {"bar": "missed, with an error in a change of substrate of 0.80 eV, against a bar of 0.40 and 1.71 for predicting no change", "least_change_taken_as_resolved": "0.8 eV"}}, "failed": {"a barrier's change between two metals on one substrate": "an error of 0.44 eV, against a bar of 0.40 and 0.38 for predicting no change", "work of separation": "an error in a change of 1.04 J/m², against a bar of 0.45 and 0.54 for predicting no change"}}, "known_limit": "Against measurements of liquid metals on crystals with a gap, this method's works of separation did worse than predicting no change. They are those of ideal, clean faces, and can be many times the measured ones, above all on diamond, SiC and nitrides. Our DFT code often warns that a k-mesh, which is shifted off Γ, lacks the crystal's symmetry. For 107 bulk crystals with that warning, the HSE06 gaps were within 0.1 eV of VASP's. Its effect on the slabs is untested.", "warnings": ["Nothing tests whether the two crystals would react, or whether this interface could be grown. Other faces, endings or oxygen contents can give very different values."], "caution": "Some of these results are doubtful; see the notes after them.", "substrate": {"formula": "CuInSe2", "space_group": "I-42d", "lattice_lengths_A": [5.786, 5.786, 11.613], "face": "(103)", "cells_in_the_ending": 1, "outer_planes_before_relaxing": "Cu, Se at 0.4 Å, Cu at 0.8 Å, Se at 1.3 Å", "hse06_gap_eV": 0.74, "r2scan_rvv10_gap_without_spin_orbit_coupling_eV": 0.03, "spin_orbit_coupling_included": true, "bare_ionisation_energy_eV": 5.67, "bare_electron_affinity_eV": 4.93}, "film": {"formula": "Ta2C", "space_group": "P-3m1", "lattice_lengths_A": [3.103, 3.103, 4.935], "face": "(01-11)", "cells_in_the_ending": 1, "outer_planes_before_relaxing": "TaC, Ta at 0.4 Å, TaC at 2.5 Å, Ta at 2.7 Å", "note": "The lattice lengths are the unstrained crystal's, and the bare levels the strained film's.", "bare_work_function_eV": 4.56}, "fit": "7 cells of Ta₂C(01-11) on 2 of CuInSe₂(103), with [1-213] along [010], in 120.8 Å² and 217 atoms; the film is strained by −0.2% and −0.8% in the plane and +0.5% along its normal", "values": {"electron_barrier_eV": -0.06, "hole_barrier_eV": 0.8, "work_of_separation_J_per_m2": 2.22, "shortest_distance_across_A": 2.0, "interface_dipole_eV": -0.31}, "standard_errors": {"electron_barrier_eV": 0.2, "hole_barrier_eV": 0.2, "interface_dipole_eV": 0.2}, "definitions": {"electron_barrier_eV": "The substrate's conduction edge less the Fermi level.", "hole_barrier_eV": "The Fermi level less the substrate's valence edge.", "work_of_separation_J_per_m2": "The energy to part the interface into two relaxed slabs, with the film still strained.", "shortest_distance_across_A": "The shortest distance between an atom of the substrate and one of the film.", "interface_dipole_eV": "How far joining raises the film's levels against the substrate's, from where a common vacuum level puts them.", "standard_errors": "Rough allowances for tied endings, a field in a slab, charge in r²SCAN's bands or a semimetal's gap on the k-mesh. They aren't statistical, and leave out the method's own error."}, "search": ["the learned potential PET-MAD, with D3's dispersion, relaxed 64 placings of 2 pairs of endings, and has a work of separation of 2.32 J/m² for this one", "CuInSe₂ ends, before relaxing and in one cell of its face, in Cu, Se at 0.4 Å, Cu at 0.8 Å, Se at 1.3 Å", "Ta₂C ends, before relaxing and in one cell of its face, in TaC, Ta at 0.4 Å, TaC at 2.5 Å, Ta at 2.7 Å"], "other_endings": ["in the same DFT with CuInSe₂ ending in Se, In at 0.3 Å, Se at 0.7 Å, In at 1.1 Å, which ranks 0.19 J/m² behind: electron barrier −0.10 eV, hole barrier 0.85 eV, dipole −0.47 eV and work of separation 2.03 J/m² (its joined cell's furthest atom, of In, moved 1.42 Å; less sure, for charge in r²SCAN's own bands, a negative barrier and a rearranged joined cell)"], "bonding": "shortest distance across 2.00 Å (C–Cu, the film's atom first); contacts within 1.17 times their covalent radii and 0.7 Å of both atoms' shortest: C–Cu 0.8 per nm² at 2.00 Å, Ta–Se 9.9 per nm² at 2.56–2.90 Å, Ta–Cu 6.6 per nm² at 2.62–2.78 Å, Ta–In 3.3 per nm² at 2.83–3.30 Å", "structure": {"cell_A": [[5.786, 0.0, 0.0], [0.0, 20.885, 0.0], [0.0, 0.0, 46.08]], "symbols": "Se In Se In Se Cu Se Cu Se In Se In Se Cu Se Cu Se In Se In Se Cu Se Cu Se In Se In Se Cu Se Cu Se In Se In Se Cu Se Cu Se In Se In Se Cu Se Cu Se In Se In Se Cu Se Cu Se In Se In Se Cu Se Cu Se In Se In Se Cu Se Cu Se In Se In Se Cu Se Cu Se In Se In Se Cu Se Cu Se In Se In Se Cu Se Cu Se In Se In Se Cu Se Cu Se In Se In Se Cu Se Cu Ta C Ta Ta C Ta Ta C Ta Ta C Ta Ta C Ta Ta C Ta Ta C Ta Ta C Ta Ta C Ta Ta C Ta Ta C Ta Ta C Ta Ta C Ta Ta C Ta Ta C Ta Ta C Ta Ta C Ta Ta C Ta Ta C Ta Ta C Ta Ta C Ta Ta C Ta Ta C Ta Ta C Ta Ta C Ta Ta C Ta Ta C Ta Ta C Ta Ta C Ta Ta C Ta Ta C Ta Ta C Ta Ta C Ta Ta C Ta Ta C Ta", "substrate_atoms": 112, "positions_from_the_learned_potential_A": [[1.65, 6.34, 6.51], [0.49, 4.49, 7.57], [1.61, 2.14, 7.33], [0.38, 0.29, 8.56], [4.3, 8.43, 8.23], [2.7, 6.51, 8.61], [4.18, 4.54, 9.12], [2.76, 2.54, 9.41], [4.18, 0.66, 10.12], [5.77, 8.8, 10.32], [1.64, 6.85, 10.77], [5.75, 4.88, 11.18], [1.45, 2.75, 11.45], [5.78, 0.86, 11.93], [4.16, 9.29, 12.37], [2.89, 7.28, 12.77], [4.34, 5.42, 13.27], [2.89, 3.26, 13.58], [4.51, 1.25, 13.98], [0.0, 9.69, 14.38], [1.45, 7.53, 14.69], [5.79, 5.67, 15.19], [1.27, 3.66, 15.59], [0.0, 1.65, 15.99], [4.34, 10.23, 16.49], [2.89, 8.07, 16.79], [4.51, 6.06, 17.2], [2.89, 4.05, 17.6], [4.34, 1.9, 17.9], [2.89, 0.03, 18.4], [1.27, 8.47, 18.81], [0.0, 6.46, 19.21], [1.45, 4.59, 19.71], [0.0, 2.44, 20.01], [1.62, 0.43, 20.41], [2.89, 8.86, 20.82], [4.34, 6.71, 21.12], [2.89, 4.84, 21.62], [4.16, 2.83, 22.02], [2.89, 0.82, 22.42], [1.45, 9.4, 22.92], [0.0, 7.25, 23.23], [1.58, 5.22, 23.59], [0.02, 3.23, 23.97], [1.44, 1.08, 24.31], [2.89, 9.77, 24.86], [3.94, 7.62, 24.98], [2.78, 5.64, 25.58], [4.36, 3.94, 26.05], [3.0, 1.73, 26.31], [1.09, 9.51, 26.58], [5.07, 7.71, 27.34], [1.98, 5.74, 27.97], [5.11, 5.04, 28.03], [1.11, 2.5, 28.03], [0.28, 20.51, 28.12], [4.54, 16.79, 6.51], [3.38, 14.93, 7.57], [4.5, 12.59, 7.33], [3.28, 10.73, 8.56], [1.4, 18.87, 8.23], [5.59, 16.95, 8.61], [1.29, 14.98, 9.12], [5.66, 12.99, 9.41], [1.29, 11.11, 10.12], [2.88, 19.24, 10.32], [4.53, 17.29, 10.77], [2.86, 15.32, 11.18], [4.34, 13.19, 11.45], [2.89, 11.3, 11.93], [1.27, 19.73, 12.37], [0.0, 17.72, 12.77], [1.45, 15.86, 13.27], [0.0, 13.71, 13.58], [1.62, 11.7, 13.98], [2.89, 20.13, 14.38], [4.34, 17.97, 14.69], [2.89, 16.11, 15.19], [4.16, 14.1, 15.59], [2.89, 12.09, 15.99], [1.45, 20.67, 16.49], [0.0, 18.51, 16.79], [1.62, 16.5, 17.2], [0.0, 14.5, 17.6], [1.45, 12.34, 17.9], [5.79, 10.48, 18.4], [4.16, 18.91, 18.81], [2.89, 16.9, 19.21], [4.34, 15.04, 19.71], [2.89, 12.88, 20.01], [4.51, 10.87, 20.41], [0.0, 19.3, 20.82], [1.45, 17.15, 21.12], [0.0, 15.29, 21.62], [1.27, 13.28, 22.02], [5.79, 11.27, 22.42], [4.34, 19.84, 22.92], [2.89, 17.69, 23.23], [4.57, 15.7, 23.71], [3.02, 13.6, 23.97], [4.48, 11.54, 24.52], [0.14, 19.99, 24.75], [1.26, 17.96, 25.23], [0.0, 15.97, 25.83], [1.67, 14.23, 26.1], [0.21, 12.12, 26.88], [4.4, 20.46, 26.55], [2.4, 18.88, 27.43], [4.38, 16.23, 27.96], [3.31, 13.97, 27.84], [3.43, 11.49, 28.08], [2.76, 8.91, 28.04], [5.59, 4.73, 39.54], [3.78, 3.62, 39.57], [2.77, 5.51, 39.26], [3.95, 3.58, 37.27], [2.89, 5.47, 37.14], [1.01, 4.39, 36.95], [3.14, 5.41, 34.96], [1.25, 4.32, 34.76], [0.19, 6.21, 34.56], [1.49, 4.25, 32.55], [0.43, 6.14, 32.38], [4.33, 5.06, 32.19], [0.6, 6.12, 30.24], [5.41, 8.01, 30.05], [2.74, 3.86, 29.73], [4.76, 1.74, 39.54], [2.96, 0.64, 39.57], [1.94, 2.53, 39.26], [3.12, 0.59, 37.27], [2.07, 2.49, 37.14], [0.19, 1.4, 36.95], [2.32, 2.43, 34.96], [0.43, 1.33, 34.76], [5.15, 3.22, 34.56], [0.66, 1.26, 32.58], [5.38, 3.17, 32.39], [3.5, 2.09, 32.23], [5.53, 3.08, 30.27], [4.54, 4.98, 29.96], [1.91, 0.87, 29.9], [3.94, 19.64, 39.54], [2.13, 18.54, 39.57], [1.11, 20.43, 39.26], [2.29, 18.49, 37.27], [1.24, 20.39, 37.14], [5.15, 19.3, 36.95], [1.49, 20.33, 34.96], [5.39, 19.23, 34.76], [4.32, 0.24, 34.56], [5.62, 19.16, 32.59], [4.56, 0.18, 32.41], [2.68, 19.97, 32.28], [4.7, 0.1, 30.3], [3.73, 1.98, 29.97], [1.07, 18.83, 29.95], [3.11, 16.66, 39.54], [1.3, 15.56, 39.57], [0.29, 17.44, 39.26], [1.47, 15.51, 37.27], [0.42, 17.41, 37.14], [4.32, 16.32, 36.95], [0.66, 17.35, 34.96], [4.56, 16.25, 34.76], [3.5, 18.14, 34.56], [4.8, 16.18, 32.56], [3.74, 18.07, 32.36], [1.86, 16.99, 32.25], [3.9, 18.01, 30.19], [2.91, 19.9, 30.07], [0.26, 15.84, 29.89], [2.28, 13.68, 39.54], [0.48, 12.57, 39.57], [5.25, 14.46, 39.26], [0.64, 12.53, 37.27], [5.37, 14.42, 37.14], [3.49, 13.34, 36.95], [5.62, 14.36, 34.96], [3.73, 13.27, 34.76], [2.67, 15.16, 34.56], [3.96, 13.2, 32.56], [2.91, 15.09, 32.39], [1.02, 14.02, 32.23], [3.07, 15.08, 30.24], [2.01, 16.94, 30.02], [5.21, 12.82, 29.75], [1.46, 10.69, 39.54], [5.44, 9.59, 39.57], [4.42, 11.48, 39.26], [5.6, 9.54, 37.27], [4.55, 11.44, 37.14], [2.67, 10.35, 36.95], [4.79, 11.38, 34.96], [2.91, 10.28, 34.76], [1.85, 12.17, 34.56], [3.14, 10.23, 32.57], [2.07, 12.13, 32.39], [0.2, 11.05, 32.24], [2.21, 12.11, 30.24], [1.2, 13.98, 29.95], [4.38, 9.86, 29.9], [0.63, 7.71, 39.54], [4.61, 6.61, 39.57], [3.59, 8.49, 39.26], [4.77, 6.56, 37.27], [3.72, 8.46, 37.14], [1.84, 7.37, 36.95], [3.97, 8.39, 34.96], [2.08, 7.3, 34.76], [1.02, 9.19, 34.56], [2.32, 7.23, 32.57], [1.25, 9.14, 32.4], [5.15, 8.04, 32.25], [1.41, 9.11, 30.29], [0.41, 10.97, 30.01], [3.58, 6.93, 29.76]], "relaxed_positions_A": [[1.65, 6.34, 6.51], [0.49, 4.49, 7.57], [1.61, 2.14, 7.33], [0.38, 0.29, 8.56], [4.3, 8.43, 8.23], [2.7, 6.51, 8.61], [4.18, 4.54, 9.12], [2.76, 2.54, 9.41], [4.18, 0.66, 10.12], [5.77, 8.8, 10.32], [1.64, 6.85, 10.77], [5.75, 4.88, 11.18], [1.45, 2.75, 11.45], [5.78, 0.86, 11.93], [4.16, 9.29, 12.37], [2.89, 7.28, 12.77], [4.34, 5.42, 13.27], [2.89, 3.26, 13.58], [4.51, 1.25, 13.98], [0.0, 9.69, 14.38], [1.45, 7.53, 14.69], [5.79, 5.67, 15.19], [1.27, 3.66, 15.59], [0.0, 1.65, 15.99], [4.34, 10.23, 16.49], [2.89, 8.07, 16.79], [4.51, 6.06, 17.2], [2.89, 4.05, 17.6], [4.34, 1.9, 17.9], [2.89, 0.03, 18.4], [1.27, 8.47, 18.81], [0.0, 6.46, 19.21], [1.45, 4.59, 19.71], [0.0, 2.44, 20.01], [1.62, 0.43, 20.41], [2.89, 8.86, 20.82], [4.34, 6.71, 21.12], [2.89, 4.84, 21.62], [4.16, 2.83, 22.02], [2.89, 0.82, 22.42], [1.45, 9.4, 22.92], [0.0, 7.25, 23.23], [1.56, 5.21, 23.58], [0.01, 3.21, 23.99], [1.44, 1.07, 24.31], [2.86, 9.79, 24.87], [3.92, 7.63, 24.97], [2.79, 5.62, 25.52], [4.38, 3.96, 26.09], [3.03, 1.74, 26.28], [1.03, 9.55, 26.61], [5.05, 7.67, 27.35], [2.01, 5.72, 28.0], [5.17, 5.04, 28.08], [1.13, 2.43, 28.06], [0.36, 20.58, 28.11], [4.54, 16.79, 6.51], [3.38, 14.93, 7.57], [4.5, 12.59, 7.33], [3.28, 10.73, 8.56], [1.4, 18.87, 8.23], [5.59, 16.95, 8.61], [1.29, 14.98, 9.12], [5.66, 12.99, 9.41], [1.29, 11.11, 10.12], [2.88, 19.24, 10.32], [4.53, 17.29, 10.77], [2.86, 15.32, 11.18], [4.34, 13.19, 11.45], [2.89, 11.3, 11.93], [1.27, 19.73, 12.37], [0.0, 17.72, 12.77], [1.45, 15.86, 13.27], [0.0, 13.71, 13.58], [1.62, 11.7, 13.98], [2.89, 20.13, 14.38], [4.34, 17.97, 14.69], [2.89, 16.11, 15.19], [4.16, 14.1, 15.59], [2.89, 12.09, 15.99], [1.45, 20.67, 16.49], [0.0, 18.51, 16.79], [1.62, 16.5, 17.2], [0.0, 14.5, 17.6], [1.45, 12.34, 17.9], [5.79, 10.48, 18.4], [4.16, 18.91, 18.81], [2.89, 16.9, 19.21], [4.34, 15.04, 19.71], [2.89, 12.88, 20.01], [4.51, 10.87, 20.41], [0.0, 19.3, 20.82], [1.45, 17.15, 21.12], [0.0, 15.29, 21.62], [1.27, 13.28, 22.02], [5.79, 11.27, 22.42], [4.34, 19.84, 22.92], [2.89, 17.69, 23.23], [4.56, 15.69, 23.7], [3.01, 13.58, 23.98], [4.5, 11.54, 24.54], [0.08, 20.03, 24.78], [1.24, 17.99, 25.18], [0.1, 15.94, 25.73], [1.78, 14.25, 26.18], [0.2, 12.22, 26.94], [4.37, 20.47, 26.62], [2.38, 18.79, 27.42], [4.38, 16.35, 27.99], [3.56, 13.94, 27.88], [3.42, 11.43, 28.1], [2.76, 8.91, 28.02], [5.59, 4.72, 39.55], [3.78, 3.62, 39.59], [2.77, 5.51, 39.28], [3.95, 3.57, 37.29], [2.89, 5.47, 37.16], [1.01, 4.38, 36.97], [3.14, 5.41, 34.98], [1.25, 4.31, 34.78], [0.19, 6.2, 34.58], [1.5, 4.24, 32.58], [0.43, 6.14, 32.4], [4.33, 5.06, 32.2], [0.63, 6.12, 30.26], [5.45, 8.0, 30.06], [2.74, 3.86, 29.78], [4.76, 1.74, 39.55], [2.96, 0.63, 39.59], [1.94, 2.52, 39.28], [3.12, 0.59, 37.29], [2.07, 2.48, 37.16], [0.19, 1.4, 36.97], [2.31, 2.42, 34.98], [0.43, 1.33, 34.78], [5.15, 3.22, 34.58], [0.66, 1.25, 32.61], [5.38, 3.16, 32.41], [3.5, 2.08, 32.24], [5.55, 3.08, 30.29], [4.58, 4.97, 29.99], [1.91, 0.86, 29.95], [3.94, 19.64, 39.55], [2.13, 18.54, 39.59], [1.11, 20.42, 39.28], [2.29, 18.49, 37.29], [1.24, 20.39, 37.16], [5.15, 19.3, 36.97], [1.49, 20.32, 34.98], [5.39, 19.23, 34.78], [4.32, 0.23, 34.58], [5.62, 19.15, 32.61], [4.55, 0.18, 32.43], [2.67, 19.96, 32.29], [4.72, 0.08, 30.31], [3.76, 1.97, 29.99], [1.06, 18.83, 29.92], [3.11, 16.66, 39.55], [1.3, 15.55, 39.59], [0.29, 17.44, 39.28], [1.47, 15.51, 37.29], [0.41, 17.4, 37.16], [4.32, 16.32, 36.97], [0.66, 17.34, 34.98], [4.56, 16.25, 34.78], [3.5, 18.14, 34.58], [4.79, 16.17, 32.59], [3.74, 18.07, 32.4], [1.85, 17.0, 32.25], [3.89, 18.01, 30.25], [2.92, 19.89, 30.08], [0.23, 15.84, 29.89], [2.28, 13.67, 39.55], [0.48, 12.57, 39.59], [5.24, 14.46, 39.28], [0.64, 12.52, 37.29], [5.37, 14.42, 37.16], [3.49, 13.33, 36.97], [5.62, 14.36, 34.98], [3.73, 13.26, 34.78], [2.67, 15.15, 34.58], [3.96, 13.2, 32.58], [2.9, 15.09, 32.4], [1.01, 14.01, 32.25], [3.06, 15.07, 30.24], [2.0, 16.92, 30.02], [5.19, 12.83, 29.83], [1.46, 10.69, 39.55], [5.44, 9.58, 39.59], [4.42, 11.47, 39.28], [5.6, 9.54, 37.29], [4.55, 11.43, 37.16], [2.67, 10.35, 36.97], [4.79, 11.37, 34.98], [2.91, 10.28, 34.78], [1.84, 12.17, 34.58], [3.14, 10.23, 32.59], [2.08, 12.12, 32.4], [0.19, 11.04, 32.26], [2.22, 12.12, 30.25], [1.21, 13.98, 29.98], [4.39, 9.85, 29.91], [0.63, 7.71, 39.55], [4.61, 6.6, 39.59], [3.59, 8.49, 39.28], [4.77, 6.56, 37.29], [3.72, 8.45, 37.16], [1.84, 7.36, 36.97], [3.97, 8.39, 34.98], [2.08, 7.3, 34.78], [1.02, 9.18, 34.58], [2.33, 7.23, 32.59], [1.25, 9.13, 32.42], [5.15, 8.04, 32.26], [1.43, 9.11, 30.3], [0.43, 10.96, 30.03], [3.59, 6.92, 29.78]], "largest_force_eV_per_A": 0.055}, "notes_on_the_results": {"warnings": ["r²SCAN all but closes CuInSe₂'s gap, so its edges are less sure.", "The Fermi level has reached r²SCAN's own conduction band, whose carriers hold it back, so the barriers are less sure. The edges are read just behind the relaxed atoms.", "A negative barrier's size isn't reliable, since the edges were corrected after the charge had settled, and the k-mesh misses the band's extremum. It means that there is little or no barrier, and that the other is about the gap.", "The joined cell has rearranged, moving an atom of Cu in CuInSe₂ by 1.8 Å, and another search could end elsewhere."]}, "run_times": ["structure search with the learned potential PET-MAD and D3 (217 atoms): 492 s on 16 vCPUs (AMD EPYC).", "r²SCAN+rVV10 potentials and edges of a bulk crystal in our DFT code (8 atoms): 10 s on 16 vCPUs (AMD EPYC).", "HSE06 band edges of a bulk crystal in our DFT code (8 atoms): 13 s on 16 vCPUs (AMD EPYC).", "r²SCAN+rVV10 relaxation of a slab in our DFT code, 2 runs (217 atoms): 743 to 1,910 s each on 60 vCPUs (AMD EPYC).", "r²SCAN+rVV10 single point of a slab in our DFT code, 2 runs (217 atoms): 377 to 550 s each on 60 vCPUs (AMD EPYC).", "r²SCAN+rVV10 relaxation of a slab in our DFT code, 3 runs (105 to 112 atoms): 241 to 391 s each on 16 vCPUs (AMD EPYC, Intel Xeon).", "r²SCAN+rVV10 single point of a slab in our DFT code, 3 runs (105 to 112 atoms): 136 to 400 s each on 16 vCPUs (AMD EPYC, Intel Xeon)."]}